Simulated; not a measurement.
{"material": "amorphous Sr₅₁Si₄₉ oxynitride with 24% N", "family": "silicate, aluminate and oxynitride glasses", "design": {"Al": 0, "Mg": 0, "Sr": 51, "La": 0, "Y": 0, "Sc": 0, "Ta": 0, "Ti": 0, "nitrogen": 24}, "nominal_atomic_percent": {"Sr": 21.89, "Si": 21.03, "O": 43.39, "N": 13.7}, "method": "One small cell of this glass, which a learned potential quenched from the melt. r²SCAN in the DFT code relaxed the atoms without spin, in a cell whose volume the potential had set, and HSE06 was run on the result. A gap lies between a cell's highest filled and lowest empty levels at Γ, so tail and defect states count. The formation energy is from the elements' crystals and O₂ and N₂ molecules, with no correction. The quench is many orders of magnitude faster than any real melt's, and the glass has no hydrogen or pores, so a deposited film may be denser or lighter. This composition may crystallise, unmix or lose nitrogen when it is really melted.", "check_against_measurements": "None of these values has been checked against measurements.", "atoms_in_the_cell": {"N": 12, "O": 36, "Si": 18, "Sr": 18}, "shows_crystalline_order": false, "formation_energy_ev_per_atom": -2.637, "r2scan_gap_ev": 3.221, "hse06_gap_ev": 4.098, "relaxation": {"converged": true, "steps": 7, "energy_change_ev": -0.146, "largest_force_left_ev_per_angstrom": 0.063}, "structure_from_the_learned_potential": {"cubic_cell_side_angstrom": 10.818, "positions_angstrom": {"N": [[10.185, 2.557, 1.152], [2.858, 5.912, 10.764], [2.782, 8.918, 0.617], [8.45, 6.971, 8.831], [7.909, 3.673, 5.396], [10.574, 2.538, 4.864], [3.405, 4.396, 4.132], [0.216, 2.314, 9.329], [8.563, 1.069, 6.394], [8.889, 4.161, 9.85], [1.534, 0.691, 0.439], [4.692, 7.464, 1.586]], "O": [[7.731, 6.7, 2.554], [6.88, 1.102, 9.207], [5.772, 9.909, 10.494], [8.193, 9.782, 4.517], [4.908, 2.128, 3.629], [9.969, 7.884, 1.832], [3.607, 8.924, 6.125], [4.712, 10.02, 2.654], [1.404, 0.521, 6.116], [2.814, 8.634, 3.464], [3.065, 5.399, 6.655], [0.392, 5.056, 8.669], [10.131, 7.752, 6.761], [7.711, 3.756, 1.553], [1.582, 7.485, 5.398], [9.831, 5.318, 1.302], [6.147, 10.667, 5.998], [3.727, 3.57, 9.407], [2.268, 1.896, 3.971], [5.613, 5.03, 5.794], [0.346, 0.012, 3.745], [1.822, 3.419, 0.557], [2.863, 10.522, 8.998], [0.625, 9.35, 9.76], [6.453, 1.256, 1.049], [10.166, 6.062, 3.775], [8.332, 10.362, 0.035], [4.333, 3.735, 1.042], [9.76, 3.433, 7.282], [3.923, 2.314, 6.03], [7.764, 6.588, 6.157], [7.095, 4.691, 7.84], [7.975, 9.181, 7.149], [4.264, 6.859, 4.726], [6.58, 5.57, 10.198], [4.506, 7.695, 9.533]], "Si": [[7.791, 10.434, 5.959], [1.988, 10.112, 10.359], [7.24, 4.993, 6.18], [3.721, 7.385, 0.122], [9.352, 6.48, 2.433], [3.771, 8.82, 2.074], [6.862, 0.247, 10.655], [8.613, 7.606, 7.275], [9.226, 2.613, 5.913], [9.138, 3.85, 0.784], [3.169, 4.246, 0.007], [4.006, 5.331, 5.366], [0.723, 2.182, 0.133], [3.035, 7.944, 4.95], [7.856, 5.441, 9.19], [0.819, 1.211, 4.732], [10.285, 3.738, 8.826], [3.655, 2.787, 4.469]], "Sr": [[7.509, 1.985, 3.182], [0.314, 6.848, 10.386], [0.804, 3.996, 2.927], [2.357, 2.057, 7.956], [10.463, 8.554, 4.347], [3.958, 0.044, 4.824], [6.251, 2.189, 6.877], [4.572, 5.63, 8.459], [0.508, 5.493, 6.246], [3.953, 1.263, 1.477], [6.418, 8.271, 3.891], [5.062, 9.645, 8.253], [6.246, 3.187, 10.428], [1.406, 9.186, 7.345], [10.306, 10.432, 1.487], [9.365, 0.376, 8.768], [6.996, 7.896, 0.2], [5.533, 5.179, 2.438]]}}, "structure_relaxed_by_dft": {"cubic_cell_side_angstrom": 10.818, "positions_angstrom": {"N": [[10.181, 2.577, 1.16], [2.858, 5.926, 10.719], [2.809, 8.941, 0.613], [8.445, 6.976, 8.835], [7.899, 3.652, 5.424], [10.65, 2.593, 4.945], [3.426, 4.366, 4.117], [0.241, 2.349, 9.321], [8.564, 1.052, 6.316], [8.892, 4.191, 9.87], [1.527, 0.704, 0.405], [4.706, 7.472, 1.575]], "O": [[7.728, 6.696, 2.604], [6.884, 1.118, 9.174], [5.854, 9.86, 10.442], [8.184, 9.694, 4.534], [4.929, 2.102, 3.644], [9.941, 7.895, 1.842], [3.651, 8.866, 6.119], [4.734, 10.04, 2.64], [1.418, 0.474, 6.097], [2.854, 8.652, 3.483], [3.071, 5.416, 6.638], [0.357, 5.082, 8.621], [10.126, 7.8, 6.759], [7.68, 3.748, 1.549], [1.594, 7.477, 5.398], [9.796, 5.321, 1.335], [6.147, 10.648, 5.981], [3.704, 3.557, 9.43], [2.296, 1.861, 3.966], [5.615, 5.035, 5.812], [0.285, 0.074, 3.727], [1.823, 3.424, 0.583], [2.869, 10.511, 8.987], [0.655, 9.316, 9.748], [6.39, 1.247, 0.985], [10.184, 6.078, 3.794], [8.374, 10.46, 0.039], [4.34, 3.771, 1.055], [9.687, 3.403, 7.327], [3.931, 2.294, 6.035], [7.778, 6.589, 6.168], [7.084, 4.7, 7.865], [7.954, 9.193, 7.166], [4.257, 6.823, 4.665], [6.581, 5.595, 10.231], [4.464, 7.708, 9.519]], "Si": [[7.782, 10.411, 5.936], [1.989, 10.119, 10.348], [7.241, 4.994, 6.201], [3.716, 7.396, 0.124], [9.348, 6.493, 2.468], [3.8, 8.833, 2.074], [6.878, 0.251, 10.613], [8.612, 7.627, 7.29], [9.24, 2.617, 5.916], [9.116, 3.856, 0.793], [3.159, 4.257, 0.024], [4.008, 5.314, 5.353], [0.713, 2.201, 0.135], [3.047, 7.914, 4.944], [7.836, 5.453, 9.213], [0.831, 1.213, 4.738], [10.27, 3.759, 8.827], [3.674, 2.76, 4.475]], "Sr": [[7.417, 1.942, 3.117], [0.301, 6.822, 10.386], [0.785, 3.998, 2.944], [2.353, 2.041, 7.958], [10.491, 8.578, 4.354], [3.938, 0.008, 4.829], [6.273, 2.158, 6.893], [4.533, 5.635, 8.474], [0.457, 5.493, 6.212], [3.912, 1.295, 1.493], [6.404, 8.231, 3.944], [5.078, 9.616, 8.246], [6.224, 3.196, 10.413], [1.447, 9.143, 7.357], [10.34, 10.394, 1.476], [9.368, 0.452, 8.743], [7.045, 7.901, 0.227], [5.551, 5.194, 2.445]]}}, "run_times": ["a learned potential's quench at 7 K/ps in LAMMPS, 4 melts to a run, 4 runs (396 to 403 atoms): 2,720 to 3,176 s each on 4 vCPUs (AMD EPYC, Intel Xeon).", "a learned potential's quench of 6 small cells in LAMMPS (77 atoms): 210 s on 4 vCPUs (AMD EPYC).", "r²SCAN relaxation, 6 runs (77 to 84 atoms): 20 to 82 s each on 16 vCPUs (AMD EPYC).", "r²SCAN single point, 6 runs (77 to 84 atoms): 5 to 28 s each on 16 vCPUs (AMD EPYC, Intel Xeon).", "HSE06 single point, 6 runs (77 to 84 atoms): 13 to 31 s each on 16 vCPUs (AMD EPYC, Intel Xeon)."]}